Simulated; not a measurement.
{"material": "R-3m RbLuO₂(0001) on P4₂/mnm ZnF₂(101)", "family": "junctions of semiconductors and insulators", "design": {"substrate": "ZnF2", "film": "RbLuO2", "fit": 1}, "method": "One abrupt interface between two stoichiometric slabs in vacuum, at 0 K, with the film strained to the substrate. Indices are on the axes of each space group's standard setting. Each crystal was relaxed beforehand in r²SCAN+rVV10 in VASP. The learned potential PET-MAD ranked its faces and endings, and with D3 chose the arrangement, and but for magnetic metals and some other magnets set the film's thinning and inner displacements and each slab's far face, which DFT holds as they are. r²SCAN+rVV10 in our DFT code (PAW, 480 eV, dipole correction) relaxed up to 6 Å on each side of the interface, and the same atoms of each slab alone, for up to three pairs of endings. The values are those of the pair with the highest work of separation less the cost of its two cuts, which is the potential's less what the bare slabs gain in DFT. Band edges are those of the unstrained bulk crystals in HSE06, plus any spin–orbit shift from r²SCAN in VASP, lined up by the atoms' potentials in each slab's middle, and followed to the interface along any field there.", "check_against_measurements": {"summary": "The valence offsets were compared with published measurements on 103 pairs, whatever face was measured, and the conduction offsets on 40, many of them derived from measured gaps. They were 0.91 and 0.93 eV off (root mean square). Half of the valence offsets were within 0.38 eV, but 19 missed by over 1 eV, and the worst by 3.9 eV. Sorted afterwards, those with a face that is said to be made neutral by a partly filled plane, or with a warning of a field, did no better than predicting no change, and those with a gap of over 6 eV were about 1.2 eV off. The work and the dipole are unchecked. About a fifth of the library was added after this comparison: most of its magnets, ordered alloys and semimetals, every crystal of over 24 atoms, and those with Pr, Nd or a noble gas.", "properties": {"valence offset": {"bar": "missed, with a mean error in a change of 0.92 eV, against a bar of 0.35 and 1.76 for predicting no change", "least_change_taken_as_resolved": "0.95 eV"}, "conduction offset": {"bar": "missed, with a mean error in a change of 0.70 eV, against a bar of 0.35 and 1.42 for predicting no change", "least_change_taken_as_resolved": "0.95 eV"}}}, "known_limit": "Where our DFT code holds a lanthanide's 4f shell in the core, it uses pslibrary's PAW files with an added f projector. That projector was set by agreement with VASP, so a repeat in VASP isn't wholly independent.", "warnings": ["The 4f electrons of Lu are held in the core, as for a trivalent atom, by pslibrary's PAW files with an added f projector that was set by agreement with VASP.", "Nothing tests how far the two crystals would react in time, or whether this interface could be grown. Other faces, endings or oxygen contents can give very different values."], "caution": "Some of these results are doubtful; see the notes after them.", "substrate": {"formula": "ZnF2", "space_group": "P4_2/mnm", "lattice_lengths_A": [4.683, 4.683, 3.132], "face": "(101)", "cells_in_the_ending": 1, "outer_planes_before_relaxing": "F₂, Zn₂ at 0.8 Å, F₂ at 1.6 Å, F₂ at 2.6 Å", "on_the_relaxed_bare_face": "each element's outermost atom lies at a depth of 0.0 Å for F and 0.8 Å for Zn", "hse06_gap_eV": 6.15, "r2scan_rvv10_gap_without_spin_orbit_coupling_eV": 4.2, "spin_orbit_coupling_included": true, "bare_ionisation_energy_eV": 9.84, "bare_electron_affinity_eV": 3.69}, "film": {"formula": "RbLuO2", "space_group": "R-3m", "lattice_lengths_A": [3.366, 3.366, 19.334], "face": "(0001)", "cells_in_the_ending": 2, "outer_planes_before_relaxing": "Rb, O₂ at 2.1 Å", "on_the_relaxed_bare_face": "each element's outermost atom lies at a depth of 0.0 Å for Rb, 1.8 Å for O and 2.9 Å for Lu", "note": "The lattice lengths are the unstrained crystal's, and the bare levels the strained film's.", "hse06_gap_eV": 5.17, "r2scan_rvv10_gap_without_spin_orbit_coupling_eV": 4.17, "spin_orbit_coupling_included": true, "bare_ionisation_energy_eV": 2.2, "bare_electron_affinity_eV": -2.97}, "fit": "8 cells of RbLuO₂(0001) on 3 of ZnF₂(101), with [1-100] along [10-1], in 79.1 Å² and 222 atoms; the film is strained by +4.3% and −3.4% in the plane and −0.1% along its normal", "values": {"valence_offset_eV": 4.89, "conduction_offset_eV": 3.91, "work_of_separation_J_per_m2": 0.33, "shortest_distance_across_A": 2.9, "interface_dipole_eV": -2.75, "alignment": "staggered (type II), with the lower conduction edge in ZnF₂ and the higher valence edge in RbLuO₂"}, "standard_errors": {}, "definitions": {"valence_offset_eV": "The film's valence edge less the substrate's.", "conduction_offset_eV": "The film's conduction edge less the substrate's.", "work_of_separation_J_per_m2": "The energy to part the interface into two relaxed slabs, with the film still strained.", "shortest_distance_across_A": "The shortest distance between an atom of the substrate and one of the film.", "interface_dipole_eV": "How far joining raises the film's levels against the substrate's, from where a common vacuum level puts them."}, "search": ["the learned potential PET-MAD, with D3's dispersion, relaxed 32 placings, and has a work of separation of 0.92 J/m² for this one", "ZnF₂ ends, before relaxing and in one cell of its face, in F₂, Zn₂ at 0.8 Å, F₂ at 1.6 Å, F₂ at 2.6 Å", "RbLuO₂(0001) is made neutral by a partly filled outer plane, and ends, before relaxing and in 2 cells of its face, in Rb, O₂ at 2.1 Å"], "other_endings": [], "bonding": "shortest distance across 2.90 Å (Rb–F, the film's atom first); contacts within 1.17 times their covalent radii and 0.7 Å of both atoms' shortest: Rb–F 7.6 per nm² at 2.90–3.24 Å, Rb–Zn 2.5 per nm² at 3.44–3.51 Å", "structure": {"cell_A": [[0.0, 5.634, 0.0], [-14.049, 0.0, 0.0], [0.0, 0.0, 51.84]], "symbols": "F F Zn Zn F F F F Zn Zn F F F F Zn Zn F F F F Zn Zn F F F F Zn Zn F F F F Zn Zn F F F F Zn Zn F F F F Zn Zn F F F F Zn Zn F F F F Zn Zn F F F F Zn Zn F F F F Zn Zn F F F F Zn Zn F F F F Zn Zn F F F F Zn Zn F F F F Zn Zn F F F F Zn Zn F F F F Zn Zn F F F F Zn Zn F F F F Zn Zn F F F F Zn Zn F F Rb O O Lu Lu O O Rb Rb O O Lu Lu O O Rb Rb O O Lu Lu O O Rb Rb O O Lu Lu O O Rb Rb O O Lu Lu O O Rb Rb O O Lu Lu O O Rb Rb O O Lu Lu O O Rb Rb O O Lu Lu O O Rb Rb O O Lu Lu O O Rb Rb O O Lu Lu O O Rb Rb O O Lu Lu O O Rb Rb O O Lu Lu O O Rb", "substrate_atoms": 126, "positions_from_the_learned_potential_A": [[-7.97, 3.61, 6.66], [-8.43, 0.8, 6.66], [-9.22, 4.87, 7.45], [-7.17, 2.05, 7.45], [-6.1, 0.37, 8.12], [-5.61, 3.18, 8.12], [-7.94, 1.88, 9.29], [-8.45, 4.7, 9.29], [-9.4, 3.05, 9.99], [-6.99, 0.24, 9.99], [-6.11, 4.24, 10.78], [-5.6, 1.42, 10.78], [-7.95, 0.15, 11.81], [-8.44, 2.97, 11.81], [-9.37, 1.33, 12.6], [-7.02, 4.15, 12.6], [-6.1, 2.51, 13.39], [-5.61, 5.33, 13.39], [-7.95, 4.04, 14.42], [-8.44, 1.23, 14.42], [-9.37, 5.22, 15.21], [-7.02, 2.41, 15.21], [-6.1, 0.77, 15.99], [-5.61, 3.59, 15.99], [-7.95, 2.3, 17.02], [-8.44, 5.12, 17.02], [-9.37, 3.48, 17.81], [-7.02, 0.67, 17.81], [-6.1, 4.66, 18.6], [-5.61, 1.84, 18.6], [-7.95, 0.55, 19.69], [-8.46, 3.36, 19.69], [-9.37, 1.7, 20.38], [-7.05, 4.54, 20.37], [-6.04, 2.96, 21.15], [-5.69, 0.14, 21.18], [-8.0, 4.35, 22.38], [-8.46, 1.54, 22.39], [-9.55, 5.48, 22.98], [-6.89, 2.67, 22.88], [-6.02, 1.19, 23.84], [-5.71, 3.98, 23.82], [-3.29, 3.61, 6.66], [-3.74, 0.8, 6.66], [-4.54, 4.87, 7.45], [-2.49, 2.05, 7.45], [-1.41, 0.37, 8.12], [-0.93, 3.18, 8.12], [-3.26, 1.88, 9.29], [-3.77, 4.7, 9.29], [-4.72, 3.05, 9.99], [-2.31, 0.24, 9.99], [-1.42, 4.24, 10.78], [-0.92, 1.42, 10.78], [-3.26, 0.15, 11.81], [-3.76, 2.97, 11.81], [-4.68, 1.33, 12.6], [-2.34, 4.15, 12.6], [-1.42, 2.51, 13.39], [-0.92, 5.33, 13.39], [-3.26, 4.04, 14.42], [-3.76, 1.23, 14.42], [-4.68, 5.22, 15.21], [-2.34, 2.41, 15.21], [-1.42, 0.77, 15.99], [-0.92, 3.59, 15.99], [-3.26, 2.3, 17.02], [-3.76, 5.12, 17.02], [-4.68, 3.48, 17.81], [-2.34, 0.67, 17.81], [-1.42, 4.66, 18.6], [-0.92, 1.84, 18.6], [-3.26, 0.55, 19.69], [-3.77, 3.36, 19.69], [-4.68, 1.71, 20.37], [-2.36, 4.54, 20.37], [-1.33, 2.97, 21.15], [-0.98, 0.14, 21.19], [-3.29, 4.36, 22.36], [-3.75, 1.54, 22.35], [-4.84, 5.49, 22.93], [-2.19, 2.66, 22.87], [-1.36, 1.16, 23.84], [-1.0, 3.93, 23.86], [-12.65, 3.61, 6.66], [-13.11, 0.8, 6.66], [-13.91, 4.87, 7.45], [-11.85, 2.05, 7.45], [-10.78, 0.37, 8.12], [-10.29, 3.18, 8.12], [-12.62, 1.88, 9.29], [-13.13, 4.7, 9.29], [-0.04, 3.05, 9.99], [-11.67, 0.24, 9.99], [-10.79, 4.24, 10.78], [-10.28, 1.42, 10.78], [-12.63, 0.15, 11.81], [-13.13, 2.97, 11.81], [0.0, 1.33, 12.6], [-11.71, 4.15, 12.6], [-10.78, 2.51, 13.39], [-10.29, 5.33, 13.39], [-12.63, 4.04, 14.42], [-13.13, 1.23, 14.42], [0.0, 5.22, 15.21], [-11.71, 2.41, 15.21], [-10.78, 0.77, 15.99], [-10.29, 3.59, 15.99], [-12.63, 2.3, 17.02], [-13.13, 5.12, 17.02], [0.0, 3.48, 17.81], [-11.71, 0.67, 17.81], [-10.78, 4.66, 18.6], [-10.29, 1.84, 18.6], [-12.61, 0.54, 19.69], [-13.12, 3.35, 19.68], [-14.03, 1.7, 20.37], [-11.72, 4.53, 20.38], [-10.7, 2.96, 21.19], [-10.38, 0.15, 21.23], [-12.65, 4.34, 22.39], [-13.09, 1.52, 22.4], [-0.16, 5.46, 22.95], [-11.54, 2.64, 22.92], [-10.68, 1.19, 23.96], [-10.38, 3.95, 23.91], [-1.96, 2.51, 45.18], [-1.96, 4.28, 43.21], [-0.2, 1.56, 43.29], [-1.96, 0.59, 42.2], [-0.21, 3.43, 42.12], [-1.96, 2.47, 40.99], [-0.2, 5.34, 41.03], [-0.2, 1.61, 38.94], [-1.96, 4.43, 38.94], [-0.2, 3.47, 36.83], [-1.96, 0.65, 36.83], [-0.2, 5.36, 35.73], [-1.96, 2.55, 35.73], [-0.2, 1.63, 34.62], [-1.96, 4.45, 34.62], [-1.96, 0.67, 32.51], [-0.2, 3.49, 32.51], [-1.95, 2.63, 30.53], [-0.19, 5.4, 30.5], [-1.96, 4.5, 29.29], [-0.19, 1.66, 29.35], [-1.96, 0.81, 28.32], [-0.2, 3.55, 28.23], [-1.93, 2.58, 26.28], [-5.47, 2.51, 45.18], [-5.47, 4.28, 43.21], [-3.72, 1.56, 43.29], [-5.48, 0.59, 42.2], [-3.72, 3.43, 42.12], [-5.47, 2.47, 40.99], [-3.72, 5.34, 41.03], [-3.71, 1.61, 38.94], [-5.47, 4.43, 38.94], [-3.71, 3.47, 36.83], [-5.47, 0.65, 36.83], [-3.71, 5.36, 35.73], [-5.47, 2.55, 35.73], [-3.71, 1.63, 34.62], [-5.47, 4.45, 34.62], [-5.47, 0.67, 32.51], [-3.71, 3.49, 32.51], [-5.48, 2.63, 30.53], [-3.71, 5.4, 30.51], [-5.47, 4.5, 29.28], [-3.71, 1.66, 29.36], [-5.46, 0.81, 28.31], [-3.71, 3.55, 28.25], [-5.46, 2.6, 26.27], [-8.98, 2.51, 45.18], [-8.99, 4.28, 43.21], [-7.23, 1.56, 43.29], [-8.99, 0.59, 42.2], [-7.23, 3.43, 42.12], [-8.99, 2.47, 40.99], [-7.23, 5.34, 41.03], [-7.22, 1.61, 38.94], [-8.98, 4.43, 38.94], [-7.22, 3.47, 36.83], [-8.98, 0.65, 36.83], [-7.22, 5.36, 35.73], [-8.98, 2.55, 35.73], [-7.22, 1.63, 34.62], [-8.98, 4.45, 34.62], [-8.98, 0.67, 32.51], [-7.22, 3.49, 32.51], [-8.99, 2.63, 30.51], [-7.23, 5.4, 30.49], [-8.98, 4.5, 29.26], [-7.23, 1.66, 29.34], [-8.98, 0.81, 28.28], [-7.22, 3.55, 28.22], [-9.01, 2.6, 26.19], [-12.5, 2.51, 45.18], [-12.5, 4.28, 43.21], [-10.74, 1.56, 43.29], [-12.5, 0.59, 42.2], [-10.74, 3.43, 42.12], [-12.5, 2.47, 40.99], [-10.74, 5.34, 41.03], [-10.74, 1.61, 38.94], [-12.49, 4.43, 38.94], [-10.74, 3.47, 36.83], [-12.49, 0.65, 36.83], [-10.74, 5.36, 35.73], [-12.49, 2.55, 35.73], [-10.74, 1.63, 34.62], [-12.49, 4.45, 34.62], [-12.49, 0.67, 32.51], [-10.74, 3.49, 32.51], [-12.49, 2.63, 30.52], [-10.74, 5.4, 30.48], [-12.49, 4.5, 29.27], [-10.74, 1.66, 29.33], [-12.5, 0.82, 28.28], [-10.74, 3.55, 28.21], [-12.5, 2.64, 26.23]], "relaxed_positions_A": [[-7.97, 3.61, 6.66], [-8.43, 0.8, 6.66], [-9.22, 4.87, 7.45], [-7.17, 2.05, 7.45], [-6.1, 0.37, 8.12], [-5.61, 3.18, 8.12], [-7.94, 1.88, 9.29], [-8.45, 4.7, 9.29], [-9.4, 3.05, 9.99], [-6.99, 0.24, 9.99], [-6.11, 4.24, 10.78], [-5.6, 1.42, 10.78], [-7.95, 0.15, 11.81], [-8.44, 2.97, 11.81], [-9.37, 1.33, 12.6], [-7.02, 4.15, 12.6], [-6.1, 2.51, 13.39], [-5.61, 5.33, 13.39], [-7.95, 4.04, 14.42], [-8.44, 1.23, 14.42], [-9.37, 5.22, 15.21], [-7.02, 2.41, 15.21], [-6.1, 0.77, 15.99], [-5.61, 3.59, 15.99], [-7.95, 2.3, 17.02], [-8.44, 5.12, 17.02], [-9.37, 3.48, 17.81], [-7.02, 0.67, 17.81], [-6.1, 4.66, 18.6], [-5.61, 1.84, 18.6], [-7.96, 0.56, 19.63], [-8.44, 3.38, 19.63], [-9.34, 1.74, 20.41], [-7.07, 4.57, 20.41], [-6.08, 2.94, 21.12], [-5.64, 0.13, 21.15], [-8.0, 4.42, 22.3], [-8.46, 1.6, 22.32], [-9.55, 5.52, 22.99], [-6.9, 2.71, 22.9], [-6.06, 1.2, 23.8], [-5.68, 3.98, 23.78], [-3.29, 3.61, 6.66], [-3.74, 0.8, 6.66], [-4.54, 4.87, 7.45], [-2.49, 2.05, 7.45], [-1.41, 0.37, 8.12], [-0.93, 3.18, 8.12], [-3.26, 1.88, 9.29], [-3.77, 4.7, 9.29], [-4.72, 3.05, 9.99], [-2.31, 0.24, 9.99], [-1.42, 4.24, 10.78], [-0.92, 1.42, 10.78], [-3.26, 0.15, 11.81], [-3.76, 2.97, 11.81], [-4.68, 1.33, 12.6], [-2.34, 4.15, 12.6], [-1.42, 2.51, 13.39], [-0.92, 5.33, 13.39], [-3.26, 4.04, 14.42], [-3.76, 1.23, 14.42], [-4.68, 5.22, 15.21], [-2.34, 2.41, 15.21], [-1.42, 0.77, 15.99], [-0.92, 3.59, 15.99], [-3.26, 2.3, 17.02], [-3.76, 5.12, 17.02], [-4.68, 3.48, 17.81], [-2.34, 0.67, 17.81], [-1.42, 4.66, 18.6], [-0.92, 1.84, 18.6], [-3.27, 0.57, 19.63], [-3.76, 3.38, 19.63], [-4.65, 1.74, 20.41], [-2.38, 4.57, 20.41], [-1.38, 2.95, 21.12], [-0.95, 0.13, 21.16], [-3.28, 4.42, 22.3], [-3.75, 1.59, 22.3], [-4.84, 5.53, 22.96], [-2.19, 2.7, 22.9], [-1.36, 1.18, 23.8], [-0.96, 3.95, 23.81], [-12.65, 3.61, 6.66], [-13.11, 0.8, 6.66], [-13.91, 4.87, 7.45], [-11.85, 2.05, 7.45], [-10.78, 0.37, 8.12], [-10.29, 3.18, 8.12], [-12.62, 1.88, 9.29], [-13.13, 4.7, 9.29], [-0.04, 3.05, 9.99], [-11.67, 0.24, 9.99], [-10.79, 4.24, 10.78], [-10.28, 1.42, 10.78], [-12.63, 0.15, 11.81], [-13.13, 2.97, 11.81], [0.0, 1.33, 12.6], [-11.71, 4.15, 12.6], [-10.78, 2.51, 13.39], [-10.29, 5.33, 13.39], [-12.63, 4.04, 14.42], [-13.13, 1.23, 14.42], [0.0, 5.22, 15.21], [-11.71, 2.41, 15.21], [-10.78, 0.77, 15.99], [-10.29, 3.59, 15.99], [-12.63, 2.3, 17.02], [-13.13, 5.12, 17.02], [0.0, 3.48, 17.81], [-11.71, 0.67, 17.81], [-10.78, 4.66, 18.6], [-10.29, 1.84, 18.6], [-12.64, 0.56, 19.63], [-13.11, 3.38, 19.63], [-14.01, 1.74, 20.41], [-11.75, 4.57, 20.41], [-10.75, 2.95, 21.13], [-10.34, 0.14, 21.18], [-12.64, 4.41, 22.31], [-13.1, 1.59, 22.31], [-0.15, 5.51, 22.97], [-11.55, 2.7, 22.92], [-10.71, 1.21, 23.88], [-10.36, 3.97, 23.85], [-1.95, 2.51, 45.2], [-1.95, 4.29, 43.23], [-0.19, 1.57, 43.32], [-1.95, 0.6, 42.23], [-0.2, 3.44, 42.15], [-1.95, 2.48, 41.01], [-0.19, 5.34, 41.05], [-0.19, 1.61, 38.97], [-1.95, 4.43, 38.97], [-0.19, 3.47, 36.86], [-1.95, 0.66, 36.86], [-0.19, 5.37, 35.75], [-1.95, 2.55, 35.75], [-0.19, 1.63, 34.64], [-1.95, 4.45, 34.64], [-1.95, 0.67, 32.53], [-0.19, 3.49, 32.53], [-1.94, 2.64, 30.47], [-0.19, 5.4, 30.42], [-1.95, 4.51, 29.28], [-0.19, 1.68, 29.36], [-1.95, 0.82, 28.32], [-0.19, 3.54, 28.21], [-1.93, 2.6, 26.33], [-5.46, 2.51, 45.2], [-5.46, 4.29, 43.23], [-3.71, 1.57, 43.32], [-5.47, 0.6, 42.23], [-3.71, 3.44, 42.15], [-5.46, 2.48, 41.01], [-3.71, 5.34, 41.05], [-3.7, 1.61, 38.97], [-5.46, 4.43, 38.97], [-3.7, 3.47, 36.86], [-5.46, 0.66, 36.86], [-3.7, 5.37, 35.75], [-5.46, 2.55, 35.75], [-3.7, 1.63, 34.64], [-5.46, 4.45, 34.64], [-5.46, 0.67, 32.53], [-3.7, 3.49, 32.53], [-5.47, 2.64, 30.47], [-3.7, 5.4, 30.43], [-5.46, 4.51, 29.27], [-3.71, 1.68, 29.37], [-5.46, 0.82, 28.32], [-3.7, 3.54, 28.23], [-5.45, 2.59, 26.32], [-8.97, 2.51, 45.2], [-8.98, 4.29, 43.23], [-7.22, 1.57, 43.32], [-8.98, 0.6, 42.23], [-7.22, 3.44, 42.15], [-8.98, 2.48, 41.01], [-7.22, 5.34, 41.05], [-7.22, 1.61, 38.97], [-8.97, 4.43, 38.97], [-7.21, 3.47, 36.86], [-8.97, 0.66, 36.86], [-7.21, 5.37, 35.75], [-8.97, 2.55, 35.75], [-7.21, 1.63, 34.64], [-8.97, 4.45, 34.64], [-8.97, 0.67, 32.53], [-7.22, 3.49, 32.53], [-8.98, 2.63, 30.45], [-7.23, 5.4, 30.42], [-8.97, 4.51, 29.25], [-7.22, 1.67, 29.35], [-8.98, 0.82, 28.29], [-7.22, 3.54, 28.2], [-9.0, 2.57, 26.27], [-12.49, 2.51, 45.2], [-12.49, 4.29, 43.23], [-10.73, 1.57, 43.32], [-12.49, 0.6, 42.23], [-10.73, 3.44, 42.15], [-12.49, 2.48, 41.01], [-10.73, 5.34, 41.05], [-10.73, 1.61, 38.97], [-12.48, 4.43, 38.97], [-10.73, 3.47, 36.86], [-12.48, 0.66, 36.86], [-10.73, 5.37, 35.75], [-12.48, 2.55, 35.75], [-10.73, 1.63, 34.64], [-12.48, 4.45, 34.64], [-12.48, 0.67, 32.53], [-10.73, 3.49, 32.53], [-12.48, 2.64, 30.46], [-10.73, 5.4, 30.41], [-12.48, 4.51, 29.26], [-10.73, 1.67, 29.35], [-12.49, 0.82, 28.29], [-10.73, 3.54, 28.19], [-12.49, 2.58, 26.3]], "largest_force_eV_per_A": 0.03}, "notes_on_the_results": {"warnings": ["The slab of ZnF₂ carries a field, by which its levels are put 0.12 eV lower at the interface than in its middle. The values are less sure for that.", "Alone, the slab of RbLuO₂ carries a field, by which its bare levels were moved 0.15 eV.", "Alone, the slab of RbLuO₂ has states deep in its gap, as a face that isn't fully reconstructed does. Its bare levels, the dipole and the work may therefore be far from a real surface's, and so may the line-up where the crystals hardly bond."]}, "run_times": ["structure search with the learned potential PET-MAD and D3 (222 atoms): 525 s on 16 vCPUs (AMD EPYC).", "r²SCAN+rVV10 potentials and edges of a bulk crystal in our DFT code (6 atoms): 5 s on 16 vCPUs (AMD EPYC).", "HSE06 band edges of a bulk crystal in our DFT code (6 atoms): 7 s on 16 vCPUs (AMD EPYC).", "r²SCAN+rVV10 potentials and edges of a bulk crystal in our DFT code (4 atoms): 2 s on 16 vCPUs (AMD EPYC).", "HSE06 band edges of a bulk crystal in our DFT code (4 atoms): 14 s on 16 vCPUs (AMD EPYC).", "r²SCAN+rVV10 relaxation of a slab in our DFT code, 3 runs (96 to 222 atoms): 640 to 12,010 s each on 16 vCPUs (AMD EPYC, Intel Xeon).", "r²SCAN+rVV10 single point of a slab in our DFT code, 2 runs (96 to 222 atoms): 364 to 3,397 s each on 16 vCPUs (Intel Xeon).", "r²SCAN+rVV10 relaxation of a slab in our DFT code (126 atoms): 176 s on 16 vCPUs (Intel Xeon).", "r²SCAN+rVV10 single point of a slab in our DFT code (126 atoms): 77 s on 16 vCPUs (AMD EPYC)."]}